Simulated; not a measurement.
{"title": "Ordered monolayers of R–SH (R = benzyl) on bare Ag(111)", "method": "Plane-wave PAW DFT in VASP 6.6.1, at 0 K with no vibrations. rev-vdW-DF2 relaxed the structures, and r²SCAN+rVV10, optB88-vdW and BEEF-vdW are single points on those. The three vdW-DFs use VASP's recommended PAW datasets at 500 eV, and r²SCAN+rVV10 harder ones at 600 eV. The single points have real-space projectors, a dipole correction and on a metal a finer mesh of k-points than the relaxations. Smearing is Gaussian, of 0.15 eV on a metal and otherwise 0.03, and energies are extrapolated to none. At each density, rigid molecules with extended chains were packed from random starts, the learned potential PET-MAD-S with D3 relaxed and varied the best of those, and DFT relaxed the lowest few. The free molecule is the lowest of up to four conformers, with its chain extended.", "known_errors": "This kind of calculation missed our marks against measured monolayers, each of which was compared at its measured density, or else at the one with the lowest energy per molecule. For 33 layers the change of work function was off by 0.5 to 0.6 eV (69 to 87%, by the functional), mostly too negative, which is about as poor as guessing one value. Only 8 of those were measured from a clean face, and there rev-vdW-DF2 was off by 0.4 eV (56%). The tilts of 22 were off by 23° (109%), mostly too large. The thicknesses of 13 were off by 18%, and the densities of 18 by 19%, both mostly too small. The energies are unchecked. A second, harder search of 55 random layers found a packing over 0.1 eV lower for 3 of them, by up to 0.3 eV (16%). It moved their changes of work function, which depend strongly on the packing, by about 0.14 eV (12%) on average, and by up to 1.6 eV. Finer k-points moved 16 layers' energies by at most 0.02 eV (0.3% on average). The layer is a perfect crystal with at most three molecules in its cell, on a flat face. So small a cell can space the heads unevenly, which overstates a layer's crowding. A real layer has disordered chains, domains and pinholes, and may rebuild the face, as thiolates do on Cu, Ag and Au by binding adatoms. The search started from the stated form of the head, with acidic protons free to move, so another form may be lower. No barrier to forming the layer, or to its falling apart, was calculated. The energies leave out the entropy that a gas loses on binding, and any solvent, so they don't by themselves say which density forms. ", "face": {"name": "bare Ag(111)", "made": "The slab was cut from the bulk crystal, with 4 atomic layers. The lowest 2 are held at the bulk's places. It keeps the lattice constants of r²SCAN+rVV10, and was relaxed again in each layer's own cell."}, "molecule": {"formula": "C₇H₈S", "smiles": "SCc1ccccc1", "R": "benzyl"}, "equation": "R–SH → RS* + ½ H₂", "notation": "* marks what is on the face, and a negative energy is downhill from the clean face and the gas. A tilt is from the face's normal, and the thickness runs from the clean face's highest atom to each molecule's highest, both other than H, and is averaged over the cell's molecules. The change of work function is that of the vacuum level over the face, against that under the slab.", "layers": [{"molecules_per_nm²": 4.63, "area_per_molecule_Å²": 21.6, "molecules_in_the_cell": 2, "k_points": "5×8", "energy_of_the_equation_per_molecule_eV": {"rev-vdW-DF2": -1.15, "r²SCAN+rVV10": -1.33, "optB88-vdW": -1.33, "BEEF-vdW": -0.69}, "energy_per_area_in_rev-vdW-DF2_eV_per_nm²": -5.3, "change_of_work_function_eV": {"rev-vdW-DF2": -0.7, "r²SCAN+rVV10": -0.58, "optB88-vdW": -0.65, "BEEF-vdW": -0.48}, "work_function_of_the_clean_slab_eV": {"rev-vdW-DF2": 4.78, "r²SCAN+rVV10": 4.53, "optB88-vdW": 4.79, "BEEF-vdW": 4.65}, "tilt_of_each_tail_degrees": [15, 16], "thickness_Å": 7.2, "each_molecule's_bonds_to_the_face_Å": ["S–Ag 2.53, S–Ag 2.54, S–Ag 3.05", "S–Ag 2.52, S–Ag 2.63, S–Ag 2.77"], "packings_relaxed_with_the_potential": 80, "DFT's_other_packings_above_it_eV_per_molecule": [0.0, 0.02]}, {"molecules_per_nm²": 3.97, "area_per_molecule_Å²": 25.2, "molecules_in_the_cell": 2, "k_points": "4×9", "energy_of_the_equation_per_molecule_eV": {"rev-vdW-DF2": -1.08, "r²SCAN+rVV10": -1.24, "optB88-vdW": -1.25, "BEEF-vdW": -0.7}, "energy_per_area_in_rev-vdW-DF2_eV_per_nm²": -4.3, "change_of_work_function_eV": {"rev-vdW-DF2": -0.63, "r²SCAN+rVV10": -0.53, "optB88-vdW": -0.59, "BEEF-vdW": -0.4}, "work_function_of_the_clean_slab_eV": {"rev-vdW-DF2": 4.8, "r²SCAN+rVV10": 4.55, "optB88-vdW": 4.81, "BEEF-vdW": 4.67}, "tilt_of_each_tail_degrees": [29, 20], "thickness_Å": 7.0, "each_molecule's_bonds_to_the_face_Å": ["S–Ag 2.53, S–Ag 2.54", "S–Ag 2.52, S–Ag 2.52, S–Ag 3.03"], "packings_relaxed_with_the_potential": 74, "DFT's_other_packings_above_it_eV_per_molecule": [0.0, 0.03]}, {"molecules_per_nm²": 3.47, "area_per_molecule_Å²": 28.8, "molecules_in_the_cell": 1, "k_points": "7×8", "energy_of_the_equation_per_molecule_eV": {"rev-vdW-DF2": -1.01, "r²SCAN+rVV10": -1.22, "optB88-vdW": -1.16, "BEEF-vdW": -0.5}, "energy_per_area_in_rev-vdW-DF2_eV_per_nm²": -3.5, "change_of_work_function_eV": {"rev-vdW-DF2": -0.89, "r²SCAN+rVV10": -0.85, "optB88-vdW": -0.85, "BEEF-vdW": -0.69}, "work_function_of_the_clean_slab_eV": {"rev-vdW-DF2": 4.81, "r²SCAN+rVV10": 4.57, "optB88-vdW": 4.82, "BEEF-vdW": 4.68}, "tilt_of_each_tail_degrees": [66], "thickness_Å": 5.9, "each_molecule's_bonds_to_the_face_Å": ["S–Ag 2.55, S–Ag 2.58, S–Ag 2.59"], "packings_relaxed_with_the_potential": 62, "DFT's_other_packings_above_it_eV_per_molecule": [0.01, 0.01]}], "between_the_densities": {"molecules_per_nm²_with_the_lowest_energy_per_molecule": {"rev-vdW-DF2": 4.63, "r²SCAN+rVV10": 4.63, "optB88-vdW": 4.63, "BEEF-vdW": 3.97}, "one_density_is_within_0.05_eV_of_the_lowest_in_every_method": true, "energy_of_each_added_molecule_eV": {"from 3.47 to 3.97 per nm²": {"rev-vdW-DF2": -1.6, "r²SCAN+rVV10": -1.4, "optB88-vdW": -1.8, "BEEF-vdW": -2.1}, "from 3.97 to 4.63 per nm²": {"rev-vdW-DF2": -1.6, "r²SCAN+rVV10": -1.9, "optB88-vdW": -1.8, "BEEF-vdW": -0.6}}, "note": "An added molecule's energy is a small difference between two layers, which magnifies their errors several times."}, "structure_of_one_layer": {"molecules_per_nm²": 4.63, "cell_Å": [[-8.648, 0.0, 0.0], [0.0, -4.993, 0.0], [0.0, 0.0, 36.0]], "atoms_Å": ["Ag -2.88 -3.33 1.00 held", "Ag -1.44 -4.16 3.35 held", "Ag -0.00 -5.00 5.75", "Ag -7.24 -0.82 8.13", "Ag 0.00 -3.33 1.00 held", "Ag -7.21 -4.16 3.35 held", "Ag -5.76 -5.00 5.77", "Ag -4.31 -0.85 8.06", "Ag -1.44 -0.83 1.00 held", "Ag 0.00 -1.66 3.35 held", "Ag -7.19 -2.49 5.70", "Ag -5.76 -3.39 8.12", "Ag -5.77 -3.33 1.00 held", "Ag -4.32 -4.16 3.35 held", "Ag -2.88 -4.99 5.71", "Ag -1.40 -0.74 8.14", "Ag -7.21 -0.83 1.00 held", "Ag -5.77 -1.66 3.35 held", "Ag -4.34 -2.51 5.71", "Ag -2.89 -3.33 8.04", "Ag -4.32 -0.83 1.00 held", "Ag -2.88 -1.66 3.35 held", "Ag -1.44 -2.48 5.72", "Ag -0.01 -3.28 8.02", "S -6.73 -2.26 10.16", "C -8.05 -3.17 11.13", "C -7.69 -3.09 12.58", "C -6.77 -4.00 13.13", "C -6.40 -3.92 14.47", "C -6.95 -2.92 15.28", "C -7.87 -2.02 14.75", "C -8.24 -2.10 13.40", "H -8.08 -4.21 10.77", "H -9.02 -2.68 10.93", "H -6.35 -4.79 12.49", "H -5.68 -4.63 14.88", "H -6.66 -2.85 16.33", "H -8.31 -1.24 15.37", "H -8.96 -1.39 12.99", "S -2.79 -6.48 10.11", "C -3.74 -5.26 11.18", "C -3.34 -5.40 12.61", "C -2.40 -4.52 13.17", "C -2.05 -4.63 14.51", "C -2.63 -5.62 15.31", "C -3.56 -6.50 14.76", "C -3.91 -6.40 13.41", "H -4.81 -5.51 11.03", "H -3.54 -4.25 10.79", "H -1.97 -3.73 12.54", "H -1.32 -3.93 14.93", "H -2.36 -5.70 16.37", "H -4.01 -7.28 15.37", "H -4.65 -7.09 12.98"]}, "run_times": ["rev-vdW-DF2 relaxation of a molecule in VASP, with the learned potential PET-MAD-S choosing the steps, 2 runs (16 atoms): 227 to 473 s each on 32 vCPUs (AMD EPYC).", "single points of a molecule in VASP, in rev-vdW-DF2, optB88-vdW, BEEF-vdW (16 atoms): 255 s on 32 vCPUs (AMD EPYC).", "single points of a molecule in VASP, in r²SCAN+rVV10 (16 atoms): 181 s on 32 vCPUs (AMD EPYC).", "rev-vdW-DF2 relaxation of a molecule in VASP, with the learned potential PET-MAD-S choosing the steps (2 atoms): 160 s on 8 vCPUs (AMD EPYC).", "single points of a molecule in VASP, in rev-vdW-DF2, optB88-vdW, BEEF-vdW (2 atoms): 206 s on 8 vCPUs (AMD EPYC).", "single points of a molecule in VASP, in r²SCAN+rVV10 (2 atoms): 183 s on 8 vCPUs (AMD EPYC).", "search over packings with the learned potential PET-MAD-S and D3, 2 runs (54 to 58 atoms): 216 to 218 s each on 32 vCPUs (Intel Xeon).", "rev-vdW-DF2 relaxation in VASP, with the learned potential PET-MAD-S choosing the steps, 6 runs (54 to 58 atoms): 585 to 3,641 s each on 32 vCPUs (AMD EPYC, Intel Xeon).", "rev-vdW-DF2 relaxation in VASP, with the learned potential PET-MAD-S choosing the steps, 10 runs (16 to 31 atoms): 473 to 1,832 s each on 16 vCPUs (AMD EPYC, Intel Xeon).", "single points in VASP, in rev-vdW-DF2, optB88-vdW, BEEF-vdW, 2 runs (54 to 58 atoms): 1,654 to 1,986 s each on 32 vCPUs (AMD EPYC).", "single points in VASP, in r²SCAN+rVV10, 6 runs (16 to 58 atoms): 1,080 to 3,662 s each on 32 vCPUs (AMD EPYC, Intel Xeon).", "single points in VASP, in rev-vdW-DF2, with spin, 2 runs (54 to 58 atoms): 541 to 824 s each on 32 vCPUs (AMD EPYC).", "single points in VASP, in rev-vdW-DF2, optB88-vdW, BEEF-vdW, 6 runs (16 to 31 atoms): 820 to 2,158 s each on 16 vCPUs (AMD EPYC, Intel Xeon).", "search over packings with the learned potential PET-MAD-S and D3 (31 atoms): 175 s on 16 vCPUs (AMD EPYC).", "single points in VASP, in rev-vdW-DF2, with spin (31 atoms): 519 s on 16 vCPUs (AMD EPYC)."]}